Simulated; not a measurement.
{"formula": "NiSb2Se4", "space_group": "C2/m", "property": "orbital make-up of the electronic states", "method": {"name": "r²SCAN+rVV10, with Löwdin's projections of the states", "program": "our DFT code", "known_error": "In our tests on 61 crystals, our DFT code and VASP agreed within 0.05 eV on a centre and 1 point on a share nine times in ten, but another choice of orbitals often changes a share by 10 to 60% of itself, and typically moves a centre by 0.1 eV, or by 0.3 for an early metal's d and 0.7 for a metal's p."}, "notes": ["Our DFT code projects the states on free atoms' orbitals, made orthogonal by Löwdin's method, and our own script averages over energy, so counts and shares are approximate.", "A shell's centre is the mean energy of the middle 80% of its filled states, over all its element's atoms, and its marks are the means around their 10% and 90% points. Its count includes its share of the bonds, so a formally empty shell has one too.", "Energies are from the valence-band top, and states are counted down to −12 eV, or −17 for Sb 5s, Sb 5p and Se 4p. A shell may have gaps between its marks, so its centre is a mean and needn't be a level. Weight in a distant band can pull a mark far out, and the centre too.", "The shares of the highest filled and the lowest empty state are means over any states that are degenerate with them. Those within 0.3 eV can differ, since a flatter band nearby can outweigh that state.", "The rest of the states lies in shells that aren't named, such as most elements' outer s, or in no orbital, as between the atoms. Most metals' empty p shells aren't projected on, so their neighbours' counts and shares take in part of that weight.", "These states are calculated without spin–orbit coupling, which would split Sb 5p and Se 4p.", "The remaining notes are on the crystal's structure and ground state.", "Without a U, the gap in r²SCAN+rVV10 of a compound with moments on an open d shell can be several times too narrow.", "r²SCAN+rVV10 can choose the wrong magnetic order, or give one to a crystal that really has none."], "structure": {"cell": {"a": 12.533, "b": 3.896, "c": 15.464, "beta": 113.26}, "sites": [["Ni", "2a", 0, 0, 0], ["Ni", "2d", 0, 0.5, 0.5], ["Sb", "4i", 0.1486, 0, 0.3737], ["Sb", "4i", 0.2229, 0, 0.8664], ["Se", "4i", 0.1456, 0, 0.5433], ["Se", "4i", 0.1447, 0, 0.1638], ["Se", "4i", 0.3869, 0, 0.0368], ["Se", "4i", 0.486, 0, 0.3302]], "relaxed_in": "r²SCAN+rVV10", "starting_structure": "a guess, made by putting other elements into another crystal's structure, and relaxing or resizing it with learned potentials"}, "values": {"filled_shells": {"Ni 3d": {"electrons_per_atom": 8.5, "centre_eV": -2.53, "lower_mark_eV": -4.3, "upper_mark_eV": -1.3}, "Sb 5s": {"electrons_per_atom": 1.9, "centre_eV": -8.76, "lower_mark_eV": -13.2, "upper_mark_eV": -2.0}, "Sb 5p": {"electrons_per_atom": 2.5, "centre_eV": null, "lower_mark_eV": null, "upper_mark_eV": -1.6}, "Se 4p": {"electrons_per_atom": 4.5, "centre_eV": -3.18, "lower_mark_eV": -6.2, "upper_mark_eV": -0.9}}, "shares_within_0.3_eV_of_the_valence_band_top_percent": {"Se 4p": 68, "Sb 5s": 11, "Ni 3d": 11, "Sb 5p": 6, "the rest": 3}, "shares_within_0.3_eV_of_the_conduction_band_bottom_percent": {"Ni 3d": 51, "Se 4p": 23, "Sb 5p": 18, "Sb 5s": 1, "the rest": 6}, "shares_of_the_highest_filled_state_percent": {"Se 4p": 68, "Sb 5s": 12, "Ni 3d": 10, "Sb 5p": 7, "the rest": 3}, "shares_of_the_lowest_empty_state_percent": {"Ni 3d": 60, "Sb 5p": 17, "Se 4p": 17, "the rest": 6}}, "ground_state": {"method": "r²SCAN+rVV10", "program": "our DFT code", "energy_above_hull_meV_per_atom": 18, "magnetic_order": "antiferromagnetic"}, "notes_on_the_results": {"notes": ["Part of Sb 5p lies far down, among the s bands, which pull its lower mark down to −11.4 eV, and can pull its centre too, which comes out at −4.38 eV, so neither is given as a value."]}, "run_times": {"this_property": ["Our DFT code, r²SCAN+rVV10 single point with density of states (28 atoms, 72 k-points, 280-point k-mesh for the density of states, spin-polarised): 7.4 min on 16 vCPUs (AMD EPYC)."]}}